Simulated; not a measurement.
{"formula": "Hf15Zr", "space_group": "P-6m2", "property": "Bader charges", "method": {"name": "r²SCAN, with Bader's analysis of the density", "program": "our DFT code", "known_error": "In our tests on over 100 crystals, our DFT code's and VASP's mean charges of an element differed by 0.01 e in the median, and by about 0.3 e at most, in perchlorates, where our DFT code's match a calculation with all the electrons."}, "notes": ["Sites are numbered by element in the order of the structure's list, and are given only where an element's atoms differ by 0.05 e or more.", "A Bader charge is not an oxidation state: in a salt it's usually smaller, and in an alloy it also counts how the atoms share the space.", "Our own script averages the atoms' charges, and gives any maximum of the density on a bond between two like atoms of a non-metal or metalloid to those atoms.", "Electrons between the atoms, as in an electride, count as an atom's unless the density has a maximum there.", "The values leave out spin–orbit coupling."], "values": {"mean_charges_e": {"Hf": -0.03, "Zr": 0.5}, "charges_of_unlike_sites_e": {"Hf1": -0.08, "Hf2": 0.06, "Hf3": 0.04, "Hf4": -0.1, "Hf5": -0.05}, "mean_basin_volumes_Å3": {"Hf": 22.6, "Zr": 19.6}, "electrons_outside_the_atoms_per_formula_unit": 0.05}, "structure": {"cell": {"a": 6.402, "c": 10.113}, "sites": [["Hf", "1a", 0, 0, 0], ["Hf", "2h", "1/3", "2/3", 0.2503], ["Hf", "3j", 0.4997, 0.5003, 0], ["Hf", "3k", 0.5002, 0.4998, 0.5], ["Hf", "6n", 0.833, 0.167, 0.249], ["Zr", "1b", 0, 0, 0.5]], "relaxed_in": "r²SCAN", "starting_structure": "a guess, made by putting other elements into another crystal's structure, and relaxing or resizing it with learned potentials"}, "ground_state": {"method": "r²SCAN", "program": "our DFT code", "energy_above_hull_meV_per_atom": 4, "magnetic_order": "none"}, "notes_on_the_results": {"notes": ["The density has maxima away from the nuclei, whose 0.05 electrons per formula unit belong to no atom."]}, "run_times": {"this_property": ["Our DFT code, r²SCAN single point with Bader charges (16 atoms, 847 k-points): 3.0 min on 16 vCPUs (Intel Xeon)."]}}